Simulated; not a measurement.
{"property": "binding of a point defect to a dislocation", "host": "Mo", "host_structure": "bcc", "dislocation": "1/2⟨111⟩ screw dislocation", "burgers_vector": "1/2⟨111⟩, 2.71 Å long", "line": "⟨111⟩", "defect": "Ar in place of Mo", "series": ["Substitutes for Mo, and its vacancy, at the 1/2⟨111⟩ screw dislocation in Mo, by defect", "Ar in place of Mo at the dislocations of Mo, by dislocation", "Substitutional Ar at the 1/2⟨111⟩ screw dislocation in bcc elements, by host"], "definition": "The defect's energy in the perfect crystal less that at its best place found at the core, each over the same cell without it, so that a positive value means attraction. The defect is defined by the atoms added and removed, and may take any shape.", "cell": "A periodic cell of 693 atoms, 8.1 Å long along the line, has two straight dislocations of opposite sign. Each lies 24 Å from the nearest other, and the cell was strained to cancel its mean normal stresses across the line, which leaves shear stresses of up to 0.2 GPa. One dislocation takes the defect.", "method": "Plane-wave PAW DFT in our DFT code, at 0 K, with no vibrations or spin–orbit coupling. Every run has a cutoff of 330 eV (the middle of its fade, and below the program's default for many elements) and Gaussian smearing of 0.25 eV. PBEsol relaxed the structures, at its own lattice. The values in r²SCAN and RPBE are single points on those, scaled to each one's own volume. Each supercell's energy follows our DFT code's search for lower electronic states, magnetic ones included. The reference is a perfect supercell of 216 atoms with the same length along the line. Forces are under 0.02 eV/Å, with the atoms over 11 Å across the line from the defect held, on a 1×1×2 k-mesh that is shifted by a quarter step. Half-shifted meshes of 2×2×6 and 3×3×8 in the two cells, run from the same moments with no new search, change PBEsol's binding by +0.27 eV, which is added to each method's value. They also decide between places within 0.08 eV.", "search": "At the core the learned potential PET-MAD made 23 relaxations, from unlike sites and from random leaps. DFT relaxed 5 structures: the lowest of those and some sites picked for their strain or bonding. The perfect crystal was searched likewise, with 1 in DFT.", "known_errors": "This kind of calculation narrowly missed its check against measurements. r²SCAN gave 9 of 13 bindings within a factor of 1.5 (median error 18%), while H in Al, N in Fe, O in Ta and Ag in Al were 36 to 70% too weak. Differences between like cases had 13 of 16 signs right, but a median error of 53%, where 50% was allowed. That covers only the hosts Al, Fe, Ni, Cu, Ag, Ta and W. In a test with embedded-atom potentials, this cell bound a vacancy 0% more strongly in W and 6% more strongly in Fe than a cell over twice as wide. In 5 DFT repeats, a line at least half as long again changed the binding by 0.015 eV (3%) on average. In 11 random cases, a search twice as wide and from another seed changed none by over 0.03 eV (3%). On nine bindings in Al, Cu, Mo and W, eight of them in smaller cells, r²SCAN in VASP differed by 0.012 eV (2%) on average, and by at most 0.035 eV (9%). On 27 in Al, Nb and Ta it differed by 0.029 eV (4%) on average, and most for Fe, whose moments differed too: by 0.12 eV (14%) in Ta, and by 0.23 eV in Nb, where our DFT code found no binding. In 58 tests of r²SCAN, PBEsol and RPBE on small cells, these settings gave forces within 0.5% of those at 600 eV with the default cores.", "binding_energy_eV": {"PBEsol": 1.23, "r²SCAN": 1.61, "RPBE": 1.37}, "agreement": "All find attraction. They span 0.38 eV, or 27% of their mean size.", "by_place": {"about": "PBEsol's binding at each unlike place that it relaxed, on the relaxations' mesh, plus the finer meshes' change of the best place's binding. So the other rows can be 0.1 eV off.", "columns": ["x from the core's middle (Å)", "y", "the clean site's volume (% over the crystal's)", "nearest atoms", "binding (eV)"], "rows": [[0.0, 1.3, 3.3, "10 Mo at 2.56–3.19 Å", 1.23], [0.2, -2.8, 1.6, "9 Mo at 2.53–3.16 Å", 1.02], [-12.9, -11.8, 0.1, "14 Mo at 2.73–3.19 Å", 0.18, "between the dislocations"], [0.0, 10.4, -0.2, "14 Mo at 2.68–3.27 Å", 0.14]]}, "structures_in_PBEsol": {"about": "Of the main states. Atoms are given in Å from the guest, with z along the line, and at the core y normal to {110}. The crystal's nearest neighbours are 2.71 Å apart. A Löwdin charge depends on its basis, and suits only a comparison of the two places.", "clean_core": {"atoms_unlike_the_crystal's_by_common_neighbour_analysis_in_2.71_ang_of_line": {"other": 3}}, "at_the_core": {"ang_from_the_core's_middle": 1.3, "clean_site's_Voronoi_volume_percent_over_the_crystal's": 3.3, "nearest_atoms": "10 Mo at 2.56–3.19 Å", "ang_off_its_site": 0.27, "host_atoms_that_moved_over_0.3_bonds": 0, "Lowdin_charge_e": 0.42, "moment_added_to_the_cell_muB": 0.0, "atoms": ["Ar 0.00 0.00 0.00", "Mo 1.32 -2.04 0.80", "Mo -1.33 -2.04 -0.81", "Mo 2.67 0.28 0.35", "Mo -2.67 0.28 -0.35", "Mo -0.10 0.30 2.83", "Mo 0.10 0.30 -2.83", "Mo -1.30 2.51 1.08", "Mo 1.30 2.51 -1.08", "Mo -1.36 -2.10 1.98", "Mo 1.35 -2.10 -1.99", "Mo 1.27 2.52 1.65", "Mo -1.28 2.52 -1.65", "Mo -2.66 0.24 2.36", "Mo 2.66 0.24 -2.36", "Mo 2.57 0.25 3.07", "Mo -2.57 0.25 -3.07"]}, "in_the_perfect_crystal": {"nearest_atoms": "14 Mo at 2.73–3.19 Å", "ang_off_its_site": 0.01, "host_atoms_that_moved_over_0.3_bonds": 0, "Lowdin_charge_e": 0.43, "moment_added_to_the_cell_muB": 0.0, "atoms": ["Ar 0.00 0.00 0.00", "Mo 1.28 -2.23 -0.91", "Mo 2.57 0.01 0.92", "Mo -1.30 -2.23 0.92", "Mo -2.58 0.00 -0.91", "Mo 1.28 2.24 -0.92", "Mo -1.30 2.24 0.92", "Mo 0.00 0.01 -2.76", "Mo -0.01 0.01 2.77", "Mo 1.29 -2.24 1.84", "Mo 2.59 0.01 -1.84", "Mo -1.31 -2.24 -1.84", "Mo 1.29 2.26 1.84", "Mo -1.31 2.26 -1.84", "Mo -2.61 0.01 1.84"]}}, "run_times": ["PBEsol relaxation of the host alone in the dipole's cell, with a search for lower electronic states, in our DFT code (693 atoms): 229 s on one H100.", "a search of a defect's sites and shapes, with the learned potential PET-MAD, 2 runs (216 to 693 atoms): 121 to 213 s each on 16 vCPUs (AMD EPYC).", "PBEsol relaxation of the defect in the dipole's cell, with a search for lower electronic states, in our DFT code, 4 runs (693 atoms): 212 to 231 s each on one H200.", "PBEsol relaxation of the defect in the dipole's cell, with a search for lower electronic states, in our DFT code (693 atoms): 215 s on one H100.", "PBEsol single point of the host alone in the dipole's cell, on a finer mesh, in our DFT code (693 atoms): 78 s on one H200.", "PBEsol single point of the defect in the dipole's cell, on a finer mesh, in our DFT code (693 atoms): 105 s on one H100.", "r²SCAN single point of the defect in the dipole's cell, with a search for lower electronic states, in our DFT code (693 atoms): 343 s on one H200.", "r²SCAN single point of the host alone in the dipole's cell, with a search for lower electronic states, in our DFT code (693 atoms): 332 s on one H200.", "RPBE single point of the defect in the dipole's cell, with a search for lower electronic states, in our DFT code (693 atoms): 196 s on one H100.", "RPBE single point of the host alone in the dipole's cell, with a search for lower electronic states, in our DFT code (693 atoms): 180 s on one H200.", "PBEsol relaxation of the host alone in the perfect supercell, with a search for lower electronic states, in our DFT code (216 atoms): 694 s on 16 vCPUs (AMD EPYC).", "PBEsol relaxation of the defect in the perfect supercell, with a search for lower electronic states, in our DFT code (216 atoms): 1,082 s on 16 vCPUs (AMD EPYC).", "PBEsol single point of the host alone in the perfect supercell, on a finer mesh, in our DFT code (216 atoms): 24 s on one H100.", "PBEsol single point of the defect in the perfect supercell, on a finer mesh, in our DFT code (216 atoms): 33 s on one H100.", "r²SCAN single point of the defect in the perfect supercell, with a search for lower electronic states, in our DFT code (216 atoms): 2,717 s on 16 vCPUs (AMD EPYC).", "r²SCAN single point of the host alone in the perfect supercell, with a search for lower electronic states, in our DFT code (216 atoms): 1,395 s on 16 vCPUs (AMD EPYC).", "RPBE single point of the defect in the perfect supercell, with a search for lower electronic states, in our DFT code (216 atoms): 1,117 s on 16 vCPUs (AMD EPYC).", "RPBE single point of the host alone in the perfect supercell, with a search for lower electronic states, in our DFT code (216 atoms): 748 s on 16 vCPUs (AMD EPYC)."]}